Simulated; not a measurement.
{"property": "how strain changes a point defect's energies", "host": "α-quartz", "formula": "SiO2", "defect": "P on a site of Si paired with Zr on a site of Si", "symbol": "P_Si–Zr_Si", "method": "Plane-wave PAW DFT, in a supercell of 144 sites with one k-point away from Γ, Gaussian smearing of 0.01 eV and no symmetry, at 0 K and without vibrations, dispersion or spin–orbit coupling. Each charge starts from its own lowest site, structure and spin, which a search of many sites, rebonded shapes and random moves had found in r²SCAN and HSE06, without strain and with an older build. HSE06 relaxed the atoms to 0.005 eV/Å without strain, and to 0.01 at each strain of the series. DD-r²SCAN and r²SCAN each moved the atoms again, without strain. Each method has its own lattice and elastic constants, and its cutoff's middle is 510 eV in HSE06, 570 eV in DD-r²SCAN and 570 eV in r²SCAN. DD-r²SCAN is a dielectric-dependent global hybrid on r²SCAN, whose 41.7% of exact exchange is the inverse of r²SCAN's optical permittivity. G₀W₀ gives only the slope of the host's gap, on r²SCAN's orbitals and lattice and among 4×4×2 k-points, and warned that its gap or screening isn't converged. Each relaxed cell was searched for lower electronic states. A strained one starts from the unstrained structure and magnetic order, so another form may come lower under strain. Dipoles come from the stress less the perfect supercell's, averaged over the defect's own symmetry. Charged formation energies have Kumagai and Oba's correction, with r²SCAN's static permittivity and its slope in the strain. Their dipoles take the band edge's own slope, in place of the program's estimated offset.", "known_error": "Against measurements, and as a share of their mean size, HSE06 missed the volumes of 12 dopants in Si, Ge, GaAs and diamond by 20% on average, the pressure shifts of 16 levels in Si, Ge, GaAs and InP by 19%, and the traceless dipoles of 6 defects in Si and diamond by 26%, with every clear sign right. Most of those levels' shifts are largely the band's own. No other host was checked, and so no oxide or nitride.", "definitions": "Strain and stress are positive in tension. The conventional cell's a lies along x and its b in the plane of x and y, and tensors are listed as xx, yy, zz, yz, xz and xy. The elastic dipole is minus the formation energy's slope in the strain, with the atoms' chemical potentials fixed. The relaxation volume is that energy's slope in the pressure, where 1 Å³ is 6.24 meV/GPa. It's the crystal's change of volume at a fixed number of sites. An atom's listed neighbours are only its nearest, and may leave out bonds that are over about a tenth longer. A charged defect's values depend on where its electrons go, and have the Fermi level tied to the valence band's top unless they name the conduction band. Where a strain splits either edge, dipoles and slopes take its mean, while the series takes the highest valence state and the lowest conduction one. Under biaxial strain the crystal is a film on the named plane with a free face, and under uniaxial stress a bar along the named direction with free sides, both by linear elasticity. Slopes are for the printed orientation under each equivalent plane or direction. The series takes at each sign the one that lowers the energy most, as if the defect could turn. The values hold only for the printed form and its copies under the host's symmetry. Any form on an unlike site or along an unlike bond wasn't strained, though it can lie close in energy and have slopes of the other sign.", "notes": ["In this host relaxation volumes, and the slopes that follow from them, can depend on the supercell's size. In r²SCAN a larger supercell changed 5 of 14 tested states' relaxation volumes in this host by 12 to 26%.", "A charged state's volume from the pressure series' energies is rough in this host. A level that involves a strongly relaxed state can depend on the cell. ", "By the search it can also take the charge -1, at which it wasn't strained."], "host_crystal": {"space_group": "P3_221", "a_b_c_Å": {"HSE06": [4.982, 4.982, 5.467], "DD-r²SCAN": [4.904, 4.904, 5.392], "r²SCAN": [4.919, 4.919, 5.416]}, "volume_per_atom_Å3": {"HSE06": 13.06, "DD-r²SCAN": 12.48, "r²SCAN": 12.61}, "bulk_modulus_GPa": {"HSE06": 32, "DD-r²SCAN": 36, "r²SCAN": 38}, "elastic_constants_in_HSE06_GPa": {"C11": 87, "C12": -3, "C13": 7, "C14": 20, "C24": -20, "C33": 94, "C44": 55, "C56": 20, "C66": 45}, "band_gap_eV": {"HSE06": 7.7, "DD-r²SCAN": 10.63, "r²SCAN": 6.61}, "gap_under_pressure_meV_per_GPa": {"HSE06": 105.0, "DD-r²SCAN": 129.0, "r²SCAN": 93.1, "G₀W₀": 77.2}, "dipole_to_add_per_unit_charge_for_the_conduction_band_in_HSE06_eV": [3.5, 3.5, 3.0, 0.0, 0.0, 0.0]}, "states": [{"charge": 1, "net_spin_μB": 0, "structure_in_HSE06": {"point_group_within_0.1_Å": "1", "in_words": "One P has 4 O at 1.50 to 1.53 Å, and lies 0.20 Å from a site of Si, which in the perfect crystal has 4 neighbours at a mean 1.61 Å. One Zr has 4 O at 1.90 to 2.02 Å, and lies 0.21 Å from a site of Si, which in the perfect crystal has 4 neighbours at a mean 1.61 Å. The host's other largest moves are O by 0.47 Å, O by 0.40 Å, O by 0.38 Å and O by 0.34 Å.", "nearest_atoms_Å": ["P 0.52 -1.29 -0.98", "Zr -0.58 1.25 0.98", "O -0.38 -0.24 -0.37", "O -0.36 -2.37 -1.59", "O 1.42 -0.65 -2.04", "O 1.41 -1.89 0.11", "O -1.24 2.82 0.12", "O -1.82 0.62 2.28", "O 1.14 1.56 1.75", "O 2.18 1.86 4.12", "O -1.43 3.95 -2.20"]}, "Bader_charges_and_volumes_in_HSE06": "P +3.95 e and 2.6 Å³; Zr +2.72 e and 12.3 Å³; the perfect host's O -1.68 e and 18.2 Å³; the perfect host's Si +3.35 e and 2.7 Å³", "elastic_dipole_eV": {"HSE06": [6.2, -1.2, 2.9, 0.8, -0.2, -5.4], "DD-r²SCAN": [6.7, -1.1, 3.3, 0.8, -0.1, -5.6], "r²SCAN": [6.5, -0.8, 3.7, 0.7, 0.0, -5.2]}, "relaxation_volume_Å3": {"HSE06": 12.9, "DD-r²SCAN": 13.0, "r²SCAN": 12.9}, "relaxation_volume_with_the_Fermi_level_at_the_conduction_band_Å3": {"HSE06": 29.8, "DD-r²SCAN": 33.7, "r²SCAN": 27.9}, "slopes_of_the_formation_energy": {"meV_per_%_of_biaxial_strain": {"(0 0 1)": {"HSE06": -45, "DD-r²SCAN": -50, "r²SCAN": -49}}, "meV_per_%_of_strain_under_uniaxial_stress": {"[1 0 0]": {"HSE06": -57, "DD-r²SCAN": -63, "r²SCAN": -60}, "[1 1 0]": {"HSE06": 44, "DD-r²SCAN": 55, "r²SCAN": 52}, "[0 1 0]": {"HSE06": -52, "DD-r²SCAN": -56, "r²SCAN": -53}}}}], "agreement_of_the_methods": "Each of the defect's volumes and slopes has 3 methods. Of the 6 that aren't close to zero, they agree on every sign, and their range is a median 10% of the largest size.", "series_in_HSE06": {"hydrostatic_pressure": {"volume_change_%": [-1.5, 0.0, 1.5], "pressure_GPa": [0.52, 0.0, -0.45], "band_gap_eV": [7.754, 7.702, 7.649], "charge_+1": {"change_in_formation_energy_meV": [42, 0, -35], "the_same_at_the_conduction_band_meV": [94, 0, -89], "mean_distance_from_P_to_its_4_nearest_O_Å": [1.523, 1.523, 1.523], "mean_distance_from_Zr_to_its_4_nearest_O_Å": [1.935, 1.935, 1.936]}}, "biaxial_strain_on_(0 0 1)": {"strain_%": [-2.0, -1.0, 0.0, 1.0, 2.0], "stress_GPa": [-1.82, -0.88, 0.0, 0.78, 1.53], "volume_change_per_unit_strain": 1.85, "band_gap_eV": [7.834, 7.768, 7.702, 7.633, 7.55], "rise_of_the_valence_top_beyond_its_mean_slope_meV": [-1, -1, 0, 4, 21], "charge_+1": {"change_in_formation_energy_meV": [96, 48, 0, -42, -66], "the_same_at_the_conduction_band_meV": [227, 113, 0, -112, -219], "mean_distance_from_P_to_its_4_nearest_O_Å": [1.523, 1.523, 1.523, 1.523, 1.522], "mean_distance_from_Zr_to_its_4_nearest_O_Å": [1.934, 1.935, 1.935, 1.936, 1.936]}}, "uniaxial_stress_along_[1 0 0]_unless_another_is_named": {"strain_%": [-1.0, 0.0, 1.0], "stress_GPa": [-0.8, 0.0, 0.8], "volume_change_per_unit_strain": 0.89, "band_gap_eV": [7.733, 7.702, 7.657], "rise_of_the_valence_top_beyond_its_mean_slope_meV": [0, 0, 13], "charge_+1": {"direction": ["[1 1 0]", null, "[1 0 0]"], "change_in_formation_energy_meV": [-44, 0, -47], "the_same_at_the_conduction_band_meV": [-13, 0, -92], "mean_distance_from_P_to_its_4_nearest_O_Å": [1.523, 1.523, 1.523], "mean_distance_from_Zr_to_its_4_nearest_O_Å": [1.936, 1.935, 1.936]}}}, "run_times": ["HSE06 relaxation and search for lower states of the perfect supercell, in the DFT code (144 atoms): 24 s on one H200.", "HSE06 relaxation and search for lower states, in the DFT code (144 atoms): 27 s on one H100.", "HSE06 relaxations and searches for lower states under strain of the perfect supercell, in the DFT code, 2 runs (144 atoms): 36 to 37 s each on one H100.", "HSE06 relaxations and searches for lower states under strain of the perfect supercell, in the DFT code, 2 runs (144 atoms): 39 to 68 s each on one H200.", "HSE06 relaxations and searches for lower states under strain, in the DFT code (144 atoms): 151 s on one H100.", "DD-r²SCAN relaxation and search for lower states of the perfect supercell, in the DFT code (144 atoms): 47 s on one H200.", "DD-r²SCAN relaxation and search for lower states, in the DFT code (144 atoms): 38 s on one H100.", "r²SCAN relaxation and search for lower states of the perfect supercell, in the DFT code (144 atoms): 97 s on 8 vCPUs (AMD EPYC).", "r²SCAN relaxation and search for lower states, in the DFT code (144 atoms): 189 s on 8 vCPUs (AMD EPYC 9755)."]}